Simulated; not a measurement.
{"formula": "Li2Ba2CeSe5", "space_group": "C2/m", "property": "Bader charges", "method": {"name": "r²SCAN+rVV10, with Bader's analysis of the density", "program": "our DFT code", "known_error": "In our tests on over 100 crystals, our DFT code's and VASP's mean charges of an element differed by 0.01 e in the median, and by about 0.3 e at most, in perchlorates, where our DFT code's match a calculation with all the electrons."}, "notes": ["Sites are numbered by element in the order of the structure's list, and are given only where an element's atoms differ by 0.05 e or more.", "A Bader charge is not an oxidation state: in a salt it's usually smaller, and in an alloy it also counts how the atoms share the space.", "Our own script averages the atoms' charges, and gives any maximum of the density on a bond between two like atoms of a non-metal or metalloid to those atoms.", "The remaining notes are on the crystal's structure and ground state.", "r²SCAN leaves the 4f electron of trivalent Ce at the Fermi level, which can make an insulator a metal. A partly filled 4f shell has several states in r²SCAN, and a calculation can end in one that is up to 0.1 eV per atom above the lowest."], "caution": "The crystal's structure or ground state is in some doubt; see the notes after the results.", "structure": {"cell": {"a": 14.129, "b": 4.354, "c": 10.048, "beta": 118.34}, "sites": [["Li", "4i", 0.4273, 0, 0.6765], ["Ba", "4i", 0.1713, 0, 0.7147], ["Ce", "2a", 0, 0, 0], ["Se", "2d", 0, 0.5, 0.5], ["Se", "4i", 0.1584, 0, 0.3039], ["Se", "4i", 0.3912, 0, 0.0641]], "relaxed_in": "r²SCAN+rVV10", "starting_structure": "a guess, made by putting other elements into another crystal's structure, and relaxing or resizing it with learned potentials"}, "values": {"mean_charges_e": {"Li": 0.87, "Ba": 1.46, "Ce": 1.84, "Se": -1.3}, "charges_of_unlike_sites_e": {"Se1": -1.47, "Se2": -1.29, "Se3": -1.22}, "mean_basin_volumes_Å3": {"Li": 3.6, "Ba": 27.6, "Ce": 19.7, "Se": 38.0}}, "ground_state": {"method": "r²SCAN+rVV10", "program": "our DFT code", "energy_above_hull_meV_per_atom": 0, "magnetic_order": "none"}, "notes_on_the_results": {"notes": ["The remaining notes are on the crystal's structure and ground state.", "At its size, the gap in r²SCAN+rVV10 is typically 20 to 40% too narrow, by our tests, and can be under half the real one.", "Its Ce comes out tetravalent, with no moment, which is doubtful in a compound without N, O, F or Cl: in our tests Ce was trivalent in all 30 such compounds that had a gap and a measured structure, though most of their formulas ask for that. So the real crystal, if it exists, may have moments on Ce, and then a narrower gap or none, whatever the method's usual error."]}, "run_times": {"this_property": ["Our DFT code, r²SCAN+rVV10 single point with Bader charges (10 atoms, 144 k-points): 31 s on 16 vCPUs (Intel Xeon)."]}}